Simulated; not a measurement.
{"material": "P4₁2₁2 TeO₂(110) on P6₃mc ZnS(0001)A [4H polytype]", "family": "junctions of semiconductors and insulators", "design": {"substrate": "ZnS P6_3mc", "film": "TeO2", "fit": 1}, "method": "One abrupt interface between two stoichiometric slabs in vacuum, at 0 K, with the film strained to the substrate. Indices are on the axes of each space group's standard setting. Each crystal was relaxed beforehand in r²SCAN+rVV10 in VASP. The learned potential PET-MAD ranked its faces and endings, and with D3 chose the arrangement, and but for magnetic metals and some other magnets set the film's thinning and inner displacements and each slab's far face, which DFT holds as they are. r²SCAN+rVV10 in our DFT code (PAW, 480 eV, dipole correction) relaxed up to 6 Å on each side of the interface, and the same atoms of each slab alone, for up to three pairs of endings. The values are those of the pair with the highest work of separation less the cost of its two cuts, which is the potential's less what the bare slabs gain in DFT. Band edges are those of the unstrained bulk crystals in HSE06, plus any spin–orbit shift from r²SCAN in VASP, lined up by the atoms' potentials in each slab's middle, and followed to the interface along any field there.", "check_against_measurements": {"summary": "The valence offsets were compared with published measurements on 103 pairs, whatever face was measured, and the conduction offsets on 40, many of them derived from measured gaps. They were 0.91 and 0.93 eV off (root mean square). Half of the valence offsets were within 0.38 eV, but 19 missed by over 1 eV, and the worst by 3.9 eV. Sorted afterwards, those with a face that is said to be made neutral by a partly filled plane, or with a warning of a field, did no better than predicting no change, and those with a gap of over 6 eV were about 1.2 eV off. The work and the dipole are unchecked. About a fifth of the library was added after this comparison: most of its magnets, ordered alloys and semimetals, every crystal of over 24 atoms, and those with Pr, Nd or a noble gas.", "properties": {"valence offset": {"bar": "missed, with a mean error in a change of 0.92 eV, against a bar of 0.35 and 1.76 for predicting no change", "least_change_taken_as_resolved": "0.95 eV"}, "conduction offset": {"bar": "missed, with a mean error in a change of 0.70 eV, against a bar of 0.35 and 1.42 for predicting no change", "least_change_taken_as_resolved": "0.95 eV"}}}, "warnings": ["Nothing tests how far the two crystals would react in time, or whether this interface could be grown. Other faces, endings or oxygen contents can give very different values."], "caution": "Some of these results are doubtful; see the notes after them.", "substrate": {"formula": "ZnS", "space_group": "P6_3mc", "lattice_lengths_A": [3.796, 3.796, 12.425], "face": "(0001)A", "cells_in_the_ending": 4, "outer_planes_before_relaxing": "S, Zn₄ at 2.3 Å", "on_the_relaxed_bare_face": "each element's outermost atom lies at a depth of 0.0 Å for S and 1.5 Å for Zn", "hse06_gap_eV": 3.44, "r2scan_rvv10_gap_without_spin_orbit_coupling_eV": 2.73, "spin_orbit_coupling_included": true, "bare_ionisation_energy_eV": 6.88, "bare_electron_affinity_eV": 3.44}, "film": {"formula": "TeO2", "space_group": "P4_12_12", "lattice_lengths_A": [4.776, 4.776, 7.6], "face": "(110)", "cells_in_the_ending": 1, "outer_planes_before_relaxing": "Te₂, O₂ at 0.4 Å, O₂ at 1.3 Å, O₂ at 2.0 Å (the cut goes through a plane of Te₄, and leaves it partly filled, with Te₂)", "on_the_relaxed_bare_face": "each element's outermost atom lies at a depth of 0.0 Å for O and 0.5 Å for Te", "note": "The lattice lengths are the unstrained crystal's, and the bare levels the strained film's.", "hse06_gap_eV": 4.13, "r2scan_rvv10_gap_without_spin_orbit_coupling_eV": 3.46, "spin_orbit_coupling_included": true, "bare_ionisation_energy_eV": 6.24, "bare_electron_affinity_eV": 2.12}, "fit": "2 cells of TeO₂(110) on 8 of ZnS(0001)A, with [001] along [11-20], in 99.8 Å² and 272 atoms; the film is strained by −0.1% and −2.7% in the plane and −0.4% along its normal", "values": {"work_of_separation_J_per_m2": 1.01, "shortest_distance_across_A": 1.88}, "standard_errors": {}, "definitions": {"work_of_separation_J_per_m2": "The energy to part the interface into two relaxed slabs, with the film still strained.", "shortest_distance_across_A": "The shortest distance between an atom of the substrate and one of the film."}, "search": ["the learned potential PET-MAD, with D3's dispersion, relaxed 64 placings of 4 pairs of endings, and has a work of separation of 0.99 J/m² for this one", "ZnS(0001)A is made neutral by a partly filled outer plane, and ends, before relaxing and in 4 cells of its face, in S, Zn₄ at 2.3 Å", "TeO₂ ends, before relaxing and in one cell of its face, in Te₂, O₂ at 0.4 Å, O₂ at 1.3 Å, O₂ at 2.0 Å (the cut goes through a plane of Te₄, and leaves it partly filled, with Te₂)", "this ZnS is the 4H polytype, with four planes of anions to a repeat", "TeO₂ is chiral, and the search may have laid it in either hand"], "bonding": "shortest distance across 1.88 Å (O–Zn, the film's atom first); contacts within 1.17 times their covalent radii and 0.7 Å of both atoms' shortest: O–Zn 4.0 per nm² at 1.88–1.90 Å, Te–S 2.0 per nm² at 2.38 Å", "structure": {"cell_A": [[7.592, 0.0, 0.0], [0.0, 13.149, 0.0], [0.0, 0.0, 60.48]], "symbols": "S S S Zn Zn Zn Zn S S S S Zn Zn Zn Zn S S S S Zn Zn Zn Zn S S S S Zn Zn Zn Zn S S S S Zn Zn Zn Zn S S S S Zn Zn Zn Zn S S S S Zn Zn Zn Zn S S S S Zn Zn Zn Zn S S S S Zn Zn Zn Zn S S S S Zn Zn Zn Zn S S S S Zn Zn Zn Zn S S S S Zn Zn Zn Zn S S S S Zn Zn Zn Zn S S S S Zn Zn Zn Zn S S S S Zn Zn Zn Zn S S S S Zn Zn Zn Zn S Te Te O O O O O O O O Te Te Te Te O O O O O O O O Te Te Te Te O O O O O O O O Te Te Te Te O O O O O O O O Te Te Te Te O O O O O O O O Te Te Te Te O O O O O O O O Te Te Te Te O O O O O O O O Te Te Te Te O O O O O O O O Te Te Te Te O O O O O O O O Te Te Te Te O O O O O O O O Te Te Te Te O O O O O O O O Te Te Te Te O O O O O O O O Te Te", "substrate_atoms": 128, "positions_from_the_learned_potential_A": [[1.86, 5.5, 7.17], [3.79, 2.16, 7.16], [5.73, 5.51, 7.17], [7.59, 12.71, 8.1], [5.31, 3.52, 8.1], [7.59, 6.58, 8.04], [2.28, 3.52, 8.1], [7.59, 0.02, 10.36], [5.71, 3.28, 10.36], [7.59, 6.58, 10.39], [1.88, 3.28, 10.36], [5.68, 1.09, 11.15], [3.79, 4.39, 11.16], [1.91, 1.09, 11.15], [7.59, 4.41, 11.15], [5.69, 1.1, 13.48], [3.8, 4.38, 13.48], [1.9, 1.1, 13.48], [0.0, 4.38, 13.48], [0.0, 0.0, 14.26], [5.69, 3.29, 14.26], [0.0, 6.57, 14.26], [1.9, 3.29, 14.26], [0.0, 0.0, 16.58], [5.69, 3.29, 16.58], [0.0, 6.57, 16.58], [1.9, 3.29, 16.58], [1.9, 5.48, 17.36], [3.8, 2.19, 17.36], [5.69, 5.48, 17.36], [0.0, 2.19, 17.36], [1.9, 5.48, 19.69], [3.8, 2.19, 19.69], [5.69, 5.48, 19.69], [0.0, 2.19, 19.69], [0.0, 0.0, 20.47], [5.69, 3.29, 20.47], [0.0, 6.57, 20.47], [1.9, 3.29, 20.47], [0.0, 0.0, 22.79], [5.69, 3.29, 22.79], [0.0, 6.57, 22.79], [1.9, 3.29, 22.79], [5.69, 1.1, 23.57], [3.8, 4.38, 23.57], [1.9, 1.1, 23.57], [0.0, 4.38, 23.57], [5.7, 1.05, 25.9], [3.76, 4.37, 25.89], [1.89, 1.1, 25.91], [0.01, 4.39, 25.92], [0.02, 0.0, 26.72], [5.67, 3.26, 26.58], [0.02, 6.57, 26.72], [1.89, 3.27, 26.73], [0.02, 13.14, 29.09], [5.66, 3.2, 28.88], [0.04, 6.57, 29.1], [1.9, 3.22, 29.06], [1.94, 5.39, 29.84], [3.81, 2.17, 29.86], [5.71, 5.4, 29.26], [7.54, 2.22, 29.88], [7.22, 2.97, 32.0], [5.66, 12.08, 7.17], [7.59, 8.73, 7.16], [1.93, 12.08, 7.17], [3.79, 6.14, 8.1], [1.51, 10.09, 8.1], [3.8, 0.01, 8.04], [6.07, 10.09, 8.1], [3.79, 6.59, 10.36], [1.91, 9.86, 10.36], [3.8, 0.0, 10.39], [5.68, 9.86, 10.36], [1.88, 7.66, 11.15], [7.59, 10.96, 11.16], [5.71, 7.66, 11.15], [3.79, 10.98, 11.15], [1.9, 7.67, 13.48], [0.0, 10.96, 13.48], [5.69, 7.67, 13.48], [3.8, 10.96, 13.48], [3.8, 6.57, 14.26], [1.9, 9.86, 14.26], [3.8, 13.15, 14.26], [5.69, 9.86, 14.26], [3.8, 6.57, 16.58], [1.9, 9.86, 16.58], [3.8, 13.15, 16.58], [5.69, 9.86, 16.58], [5.69, 12.05, 17.36], [0.0, 8.77, 17.36], [1.9, 12.05, 17.36], [3.8, 8.77, 17.36], [5.69, 12.05, 19.69], [0.0, 8.77, 19.69], [1.9, 12.05, 19.69], [3.8, 8.77, 19.69], [3.8, 6.57, 20.47], [1.9, 9.86, 20.47], [3.8, 13.15, 20.47], [5.69, 9.86, 20.47], [3.8, 6.57, 22.79], [1.9, 9.86, 22.79], [3.8, 13.15, 22.79], [5.69, 9.86, 22.79], [1.9, 7.67, 23.57], [0.0, 10.96, 23.57], [5.69, 7.67, 23.57], [3.8, 10.96, 23.57], [1.89, 7.67, 25.91], [0.01, 10.96, 25.92], [5.71, 7.62, 25.89], [3.76, 10.96, 25.9], [3.78, 6.57, 26.65], [1.89, 9.85, 26.74], [3.78, 13.15, 26.67], [5.67, 9.83, 26.57], [3.78, 6.54, 28.98], [1.92, 9.77, 29.08], [3.78, 13.13, 29.01], [5.66, 9.78, 28.88], [5.7, 11.98, 29.28], [7.55, 8.79, 29.88], [1.92, 11.95, 29.82], [3.83, 8.71, 29.86], [7.21, 9.51, 32.02], [0.43, 8.68, 52.75], [6.43, 11.76, 52.77], [6.42, 9.64, 52.47], [7.12, 7.15, 53.32], [0.36, 11.68, 51.67], [5.08, 5.67, 51.6], [3.75, 9.03, 50.86], [0.82, 8.18, 50.95], [1.86, 10.55, 49.8], [2.82, 6.52, 50.19], [2.42, 8.54, 49.7], [0.43, 11.75, 49.53], [4.18, 5.33, 49.64], [5.96, 8.53, 49.44], [5.5, 6.56, 49.02], [6.53, 10.6, 49.39], [7.38, 8.25, 48.2], [4.56, 9.01, 48.22], [3.52, 5.65, 47.62], [0.69, 11.39, 47.47], [1.67, 7.25, 46.62], [2.67, 9.8, 46.63], [2.17, 11.81, 46.34], [0.28, 8.45, 46.18], [4.07, 8.6, 46.18], [5.97, 11.82, 46.05], [5.51, 9.79, 45.81], [6.42, 7.26, 45.81], [7.4, 11.47, 44.85], [4.54, 5.59, 44.85], [3.6, 8.99, 44.15], [0.75, 8.04, 44.15], [1.67, 10.54, 43.26], [2.67, 6.51, 43.26], [2.17, 8.52, 42.98], [0.28, 11.73, 42.81], [4.07, 5.32, 42.81], [5.97, 8.53, 42.68], [5.51, 6.51, 42.45], [6.42, 10.55, 42.44], [7.4, 8.18, 41.49], [4.54, 8.88, 41.49], [3.6, 5.7, 40.79], [0.75, 11.33, 40.78], [1.67, 7.25, 39.89], [2.67, 9.8, 39.9], [2.17, 11.81, 39.62], [0.28, 8.45, 39.45], [4.07, 8.6, 39.45], [5.97, 11.82, 39.32], [5.51, 9.79, 39.08], [6.42, 7.26, 39.08], [7.38, 11.38, 38.13], [4.54, 5.66, 38.14], [3.51, 9.0, 37.41], [0.72, 8.16, 37.41], [1.63, 10.55, 36.19], [2.62, 6.5, 36.55], [2.13, 8.51, 36.18], [0.22, 11.84, 36.0], [4.08, 5.36, 36.07], [6.1, 8.61, 35.94], [5.47, 6.59, 35.68], [6.4, 10.62, 35.61], [7.53, 8.12, 34.88], [4.89, 8.88, 34.37], [3.57, 5.61, 34.07], [0.68, 11.95, 34.03], [2.18, 5.58, 31.7], [4.08, 8.59, 31.76], [2.18, 11.17, 33.18], [5.55, 7.99, 32.75], [0.43, 2.1, 52.75], [6.43, 5.18, 52.77], [6.42, 3.07, 52.47], [7.12, 0.57, 53.32], [0.36, 5.11, 51.67], [5.08, 12.25, 51.6], [3.75, 2.46, 50.86], [0.82, 1.61, 50.95], [1.86, 3.97, 49.8], [2.82, 13.1, 50.19], [2.42, 1.96, 49.7], [0.43, 5.18, 49.53], [4.18, 11.9, 49.64], [5.96, 1.95, 49.44], [5.5, 13.14, 49.02], [6.53, 4.02, 49.39], [7.38, 1.67, 48.2], [4.56, 2.43, 48.22], [3.52, 12.22, 47.62], [0.69, 4.81, 47.47], [1.67, 0.68, 46.62], [2.67, 3.22, 46.63], [2.17, 5.24, 46.34], [0.28, 1.87, 46.18], [4.07, 2.03, 46.18], [5.97, 5.24, 46.05], [5.51, 3.22, 45.81], [6.42, 0.68, 45.81], [7.4, 4.9, 44.85], [4.54, 12.16, 44.85], [3.6, 2.42, 44.15], [0.75, 1.47, 44.15], [1.67, 3.96, 43.26], [2.67, 13.08, 43.26], [2.17, 1.95, 42.98], [0.28, 5.16, 42.81], [4.07, 11.89, 42.81], [5.97, 1.95, 42.68], [5.51, 13.08, 42.45], [6.42, 3.97, 42.44], [7.4, 1.61, 41.49], [4.54, 2.3, 41.49], [3.6, 12.28, 40.79], [0.75, 4.75, 40.78], [1.67, 0.68, 39.89], [2.67, 3.22, 39.9], [2.17, 5.24, 39.62], [0.28, 1.87, 39.45], [4.07, 2.03, 39.45], [5.97, 5.24, 39.32], [5.51, 3.22, 39.08], [6.42, 0.68, 39.08], [7.38, 4.82, 38.12], [4.55, 12.22, 38.13], [3.52, 2.4, 37.41], [0.73, 1.59, 37.41], [1.63, 3.96, 36.2], [2.62, 13.08, 36.55], [2.14, 1.92, 36.18], [0.24, 5.27, 36.0], [4.08, 11.94, 36.06], [6.13, 2.04, 35.92], [5.45, 0.03, 35.67], [6.43, 4.05, 35.59], [7.54, 1.53, 34.85], [4.92, 2.34, 34.35], [3.52, 12.22, 34.06], [0.73, 5.39, 34.03], [2.08, 12.24, 31.69], [4.07, 2.2, 31.75], [2.23, 4.53, 33.22], [5.52, 1.48, 32.71]], "relaxed_positions_A": [[1.86, 5.5, 7.17], [3.79, 2.16, 7.16], [5.73, 5.51, 7.17], [7.59, 12.71, 8.1], [5.31, 3.52, 8.1], [7.59, 6.58, 8.04], [2.28, 3.52, 8.1], [7.59, 0.02, 10.36], [5.71, 3.28, 10.36], [7.59, 6.58, 10.39], [1.88, 3.28, 10.36], [5.68, 1.09, 11.15], [3.79, 4.39, 11.16], [1.91, 1.09, 11.15], [7.59, 4.41, 11.15], [5.69, 1.1, 13.48], [3.8, 4.38, 13.48], [1.9, 1.1, 13.48], [0.0, 4.38, 13.48], [0.0, 0.0, 14.26], [5.69, 3.29, 14.26], [0.0, 6.57, 14.26], [1.9, 3.29, 14.26], [0.0, 0.0, 16.58], [5.69, 3.29, 16.58], [0.0, 6.57, 16.58], [1.9, 3.29, 16.58], [1.9, 5.48, 17.36], [3.8, 2.19, 17.36], [5.69, 5.48, 17.36], [0.0, 2.19, 17.36], [1.9, 5.48, 19.69], [3.8, 2.19, 19.69], [5.69, 5.48, 19.69], [0.0, 2.19, 19.69], [0.0, 0.0, 20.47], [5.69, 3.29, 20.47], [0.0, 6.57, 20.47], [1.9, 3.29, 20.47], [0.0, 0.0, 22.79], [5.69, 3.29, 22.79], [0.0, 6.57, 22.79], [1.9, 3.29, 22.79], [5.69, 1.1, 23.57], [3.8, 4.38, 23.57], [1.9, 1.1, 23.57], [0.0, 4.38, 23.57], [5.71, 1.04, 25.89], [3.77, 4.37, 25.89], [1.89, 1.08, 25.91], [0.01, 4.38, 25.92], [0.02, -0.01, 26.74], [5.68, 3.25, 26.57], [0.02, 6.57, 26.74], [1.9, 3.26, 26.74], [0.03, 13.14, 29.12], [5.65, 3.19, 28.87], [0.03, 6.56, 29.12], [1.92, 3.18, 29.07], [1.93, 5.36, 29.82], [3.83, 2.14, 29.93], [5.71, 5.38, 29.31], [7.55, 2.23, 29.88], [7.18, 3.07, 31.97], [5.66, 12.08, 7.17], [7.59, 8.73, 7.16], [1.93, 12.08, 7.17], [3.79, 6.14, 8.1], [1.51, 10.09, 8.1], [3.8, 0.01, 8.04], [6.07, 10.09, 8.1], [3.79, 6.59, 10.36], [1.91, 9.86, 10.36], [3.8, 0.0, 10.39], [5.68, 9.86, 10.36], [1.88, 7.66, 11.15], [7.59, 10.96, 11.16], [5.71, 7.66, 11.15], [3.79, 10.98, 11.15], [1.9, 7.67, 13.48], [0.0, 10.96, 13.48], [5.69, 7.67, 13.48], [3.8, 10.96, 13.48], [3.8, 6.57, 14.26], [1.9, 9.86, 14.26], [3.8, 13.15, 14.26], [5.69, 9.86, 14.26], [3.8, 6.57, 16.58], [1.9, 9.86, 16.58], [3.8, 13.15, 16.58], [5.69, 9.86, 16.58], [5.69, 12.05, 17.36], [0.0, 8.77, 17.36], [1.9, 12.05, 17.36], [3.8, 8.77, 17.36], [5.69, 12.05, 19.69], [0.0, 8.77, 19.69], [1.9, 12.05, 19.69], [3.8, 8.77, 19.69], [3.8, 6.57, 20.47], [1.9, 9.86, 20.47], [3.8, 13.15, 20.47], [5.69, 9.86, 20.47], [3.8, 6.57, 22.79], [1.9, 9.86, 22.79], [3.8, 13.15, 22.79], [5.69, 9.86, 22.79], [1.9, 7.67, 23.57], [0.0, 10.96, 23.57], [5.69, 7.67, 23.57], [3.8, 10.96, 23.57], [1.89, 7.66, 25.91], [0.01, 10.95, 25.92], [5.71, 7.62, 25.89], [3.77, 10.95, 25.89], [3.79, 6.57, 26.69], [1.9, 9.83, 26.74], [3.79, 13.14, 26.69], [5.68, 9.82, 26.57], [3.79, 6.54, 29.02], [1.92, 9.76, 29.07], [3.79, 13.12, 29.02], [5.65, 9.76, 28.87], [5.71, 11.96, 29.31], [7.55, 8.81, 29.88], [1.93, 11.93, 29.82], [3.83, 8.71, 29.93], [7.18, 9.64, 31.97], [0.45, 8.73, 52.69], [6.45, 11.81, 52.7], [6.43, 9.7, 52.41], [7.13, 7.2, 53.26], [0.38, 11.74, 51.6], [5.09, 5.73, 51.54], [3.76, 9.09, 50.8], [0.83, 8.24, 50.89], [1.87, 10.61, 49.74], [2.84, 6.58, 50.13], [2.44, 8.59, 49.64], [0.45, 11.81, 49.47], [4.2, 5.38, 49.58], [5.97, 8.58, 49.38], [5.52, 6.62, 48.96], [6.55, 10.66, 49.33], [7.4, 8.3, 48.14], [4.58, 9.07, 48.16], [3.53, 5.7, 47.56], [0.71, 11.44, 47.41], [1.69, 7.31, 46.56], [2.69, 9.85, 46.57], [2.19, 11.87, 46.28], [0.3, 8.5, 46.12], [4.09, 8.66, 46.12], [5.98, 11.87, 45.99], [5.53, 9.85, 45.75], [6.44, 7.32, 45.75], [7.41, 11.53, 44.79], [4.56, 5.65, 44.79], [3.62, 9.05, 44.09], [0.77, 8.1, 44.09], [1.69, 10.6, 43.2], [2.69, 6.57, 43.2], [2.19, 8.58, 42.92], [0.3, 11.79, 42.75], [4.09, 5.37, 42.75], [5.98, 8.59, 42.62], [5.53, 6.56, 42.39], [6.44, 10.6, 42.38], [7.41, 8.24, 41.43], [4.56, 8.93, 41.43], [3.62, 5.76, 40.73], [0.77, 11.39, 40.72], [1.69, 7.31, 39.83], [2.69, 9.85, 39.84], [2.19, 11.87, 39.55], [0.3, 8.5, 39.39], [4.09, 8.66, 39.39], [5.98, 11.87, 39.26], [5.53, 9.85, 39.02], [6.44, 7.32, 39.02], [7.4, 11.46, 38.07], [4.56, 5.7, 38.09], [3.54, 9.04, 37.32], [0.73, 8.23, 37.31], [1.64, 10.6, 36.12], [2.62, 6.56, 36.5], [2.16, 8.54, 36.12], [0.23, 11.88, 35.95], [4.08, 5.4, 36.03], [6.09, 8.66, 35.91], [5.42, 6.65, 35.63], [6.43, 10.67, 35.56], [7.4, 8.17, 34.71], [4.85, 8.97, 34.37], [3.53, 5.63, 34.04], [0.71, 12.0, 33.98], [2.2, 5.55, 31.67], [4.12, 8.73, 31.8], [2.2, 11.12, 33.21], [5.58, 8.09, 32.8], [0.45, 2.16, 52.69], [6.45, 5.24, 52.7], [6.43, 3.12, 52.41], [7.13, 0.63, 53.26], [0.38, 5.16, 51.6], [5.09, 12.3, 51.54], [3.76, 2.51, 50.8], [0.83, 1.66, 50.89], [1.87, 4.03, 49.74], [2.84, 13.15, 50.13], [2.44, 2.02, 49.64], [0.45, 5.23, 49.47], [4.2, 11.96, 49.58], [5.97, 2.01, 49.38], [5.52, 13.19, 48.96], [6.55, 4.08, 49.33], [7.4, 1.73, 48.14], [4.58, 2.49, 48.16], [3.53, 12.28, 47.56], [0.71, 4.87, 47.41], [1.69, 0.73, 46.56], [2.69, 3.28, 46.57], [2.19, 5.29, 46.28], [0.3, 1.93, 46.12], [4.09, 2.09, 46.12], [5.98, 5.3, 45.99], [5.53, 3.28, 45.75], [6.44, 0.74, 45.75], [7.41, 4.95, 44.79], [4.56, 12.22, 44.79], [3.62, 2.47, 44.09], [0.77, 1.52, 44.09], [1.69, 4.02, 43.2], [2.69, 13.14, 43.2], [2.19, 2.01, 42.92], [0.3, 5.22, 42.75], [4.09, 11.95, 42.75], [5.98, 2.01, 42.62], [5.53, 13.14, 42.39], [6.44, 4.03, 42.38], [7.41, 1.66, 41.43], [4.56, 2.36, 41.43], [3.62, 12.33, 40.73], [0.77, 4.81, 40.72], [1.69, 0.73, 39.83], [2.69, 3.28, 39.84], [2.19, 5.29, 39.55], [0.3, 1.93, 39.39], [4.09, 2.09, 39.39], [5.98, 5.3, 39.26], [5.53, 3.28, 39.02], [6.44, 0.74, 39.02], [7.4, 4.88, 38.07], [4.56, 12.28, 38.09], [3.54, 2.46, 37.32], [0.73, 1.66, 37.31], [1.64, 4.02, 36.12], [2.62, 13.14, 36.5], [2.16, 1.96, 36.12], [0.24, 5.31, 35.95], [4.08, 11.98, 36.03], [6.09, 2.09, 35.91], [5.42, 0.08, 35.63], [6.43, 4.09, 35.56], [7.4, 1.59, 34.71], [4.85, 2.4, 34.37], [3.53, 12.21, 34.04], [0.71, 5.43, 33.98], [2.2, 12.13, 31.67], [4.12, 2.16, 31.8], [2.2, 4.54, 33.21], [5.58, 1.52, 32.8]], "largest_force_eV_per_A": 0.053}, "notes_on_the_results": {"warnings": ["ZnS's bare levels, and so the dipole, are those of its partly filled plane, and may be far from a real surface's. So may the line-up, where the crystals hardly bond.", "The slab of TeO₂ carries a field, by which its levels are put 0.20 eV lower at the interface than in its middle. The values are less sure for that.", "TeO₂'s bare levels, and so the dipole, are those of its partly filled plane, and may be far from a real surface's. So may the line-up, where the crystals hardly bond.", "The joined cell has rearranged, moving an atom of S in ZnS by 3.5 Å and an atom of O in TeO₂ by 2.3 Å, and another search could end elsewhere.", "The crystals have begun to react or mix, and the values include that. These atoms have lost at least half of their shortest bonds to their own crystal, and are bonded to the other: 2 O of TeO₂ (from Te to Zn).", "Alone, the slab of ZnS has rearranged, moving an atom of S by 2.3 Å. Its bare levels are that slab's, and the work is measured against it."]}, "run_times": ["structure search with the learned potential PET-MAD and D3 (272 atoms): 1,582 s on 16 vCPUs (AMD EPYC).", "r²SCAN+rVV10 potentials and edges of a bulk crystal in our DFT code, 2 runs (8 to 12 atoms): 5 to 7 s each on 16 vCPUs (AMD EPYC).", "HSE06 band edges of a bulk crystal in our DFT code, 2 runs (8 to 12 atoms): 10 to 20 s each on 16 vCPUs (AMD EPYC, Intel Xeon).", "r²SCAN+rVV10 relaxation of a slab in our DFT code, 7 runs (128 to 272 atoms): 67 to 1,364 s each on 16 vCPUs (AMD EPYC).", "r²SCAN+rVV10 single point of a slab in our DFT code, 3 runs (272 atoms): 194 to 266 s each on 60 vCPUs (AMD EPYC).", "r²SCAN+rVV10 single point of a slab in our DFT code, 4 runs (128 to 144 atoms): 109 to 138 s each on 16 vCPUs (AMD EPYC)."]}